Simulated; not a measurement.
{"formula": "MnGaCr4S8", "space_group": "F-43m", "property": "phonon spectrum", "method": {"name": "harmonic phonons by finite displacements in r²SCAN", "program": "The DFT code for the forces and phonopy 4.13 for the interpolation, with our own scripts for the force constants and sums", "known_error": "In our tests on crystals that r²SCAN makes magnetic metals, the highest optical frequency at Γ, without any longitudinal shift, was typically 4% from the measured one and at worst 19% (12 crystals), but it gave a stable ferromagnet (hcp Co) a large imaginary mode in two programs."}, "notes": ["The force constants are from frozen waves at 3 distinct wavevectors, on a superlattice that is at least 14 Å across.", "The electrons are smeared by 0.15 eV, which weakens any anomaly that comes from the Fermi surface.", "The sums over the modes are given whether or not the crystal survives to each temperature, and leave out anharmonicity, thermal expansion, the electrons' part and the spins' part.", "The forces are those of its calculated ferrimagnetic order at 0 K.", "The k-points can move a metal's low modes far: in our tests a denser mesh raised one by half in one metal, and made a large imaginary one real in another.", "An instability that the Fermi surface causes between the calculated wavevectors could be missed, as could a weak one to a uniform strain.", "The Debye temperature is that of a Debye spectrum with the same mean frequency, and can lie far from the usual one, which rests on the sound waves.", "The dispersion's lines are in the reciprocal axes of the conventional cell, and run from Γ up to the wave that doubles the primitive cell. A point with * is interpolated, which is least sure for the lowest branches, and can make a real mode imaginary.", "The remaining notes are on the crystal's structure and ground state.", "Without a U, r²SCAN can turn an insulating sulfide or selenide with moments into a metal, as r²SCAN did GaV₄S₈ in our tests, though most such metals had no gap in HSE06 either.", "r²SCAN can give a metal moments that are too large, or that the real one lacks, and can choose the wrong order."], "values": {"has_imaginary_modes": false, "highest_frequency_cm-1": 385, "optical_frequencies_at_gamma_cm-1": [124, 124, 124, 134, 134, 134, 135, 135, 135, 188, 188, 226, 226, 226, 243, 243, 252, 252, 252, 273, 277, 277, 277, 295, 295, 295, 301, 301, 314, 314, 314, 325, 325, 325, 328, 369, 369, 369, 385], "frequencies_at_zone_boundary_cm-1": {"L": [71, 71, 95, 95, 127, 129, 129, 134, 141, 164, 164, 168, 177, 194, 194, 220, 220, 240, 243, 243, 243, 262, 262, 268, 268, 285, 287, 287, 291, 299, 300, 300, 314, 314, 326, 326, 328, 345, 361, 361, 369, 383], "X": [89, 89, 103, 103, 131, 134, 134, 146, 154, 157, 168, 168, 176, 177, 202, 202, 206, 217, 242, 242, 270, 270, 270, 277, 277, 283, 291, 291, 295, 295, 298, 312, 314, 314, 324, 328, 328, 350, 364, 364, 369, 373]}, "dispersion_cm-1": {"(ζ, 0, 0)": {"ζ = 0": [0, 0, 0, 124, 124, 124, 134, 134, 134, 135, 135, 135, 188, 188, 226, 226, 226, 243, 243, 252, 252, 252, 273, 277, 277, 277, 295, 295, 295, 301, 301, 313, 313, 313, 325, 325, 325, 328, 369, 369, 369, 385], "ζ = 1/2*": [56, 56, 92, 117, 117, 124, 130, 130, 137, 146, 152, 152, 181, 194, 222, 222, 227, 233, 240, 243, 250, 250, 258, 279, 279, 293, 293, 293, 294, 294, 298, 310, 314, 314, 319, 326, 326, 343, 366, 367, 367, 382], "ζ = 1": [89, 89, 103, 103, 131, 134, 134, 146, 154, 157, 168, 168, 176, 177, 202, 202, 206, 217, 242, 242, 270, 270, 270, 277, 277, 283, 291, 291, 295, 295, 298, 312, 314, 314, 324, 328, 328, 350, 364, 364, 369, 373]}, "(ζ, ζ, 0)": {"ζ = 0": [0, 0, 0, 124, 124, 124, 134, 134, 134, 135, 135, 135, 188, 188, 226, 226, 226, 243, 243, 252, 252, 252, 273, 277, 277, 277, 295, 295, 295, 301, 301, 313, 313, 313, 325, 325, 325, 328, 369, 369, 369, 385], "ζ = 1/2*": [67, 79, 102, 111, 124, 126, 128, 138, 139, 143, 151, 172, 185, 198, 204, 214, 220, 232, 241, 244, 250, 261, 264, 268, 272, 287, 289, 292, 293, 297, 299, 306, 314, 316, 322, 326, 326, 346, 362, 364, 369, 380], "ζ = 1": [89, 89, 103, 103, 131, 134, 134, 146, 154, 157, 168, 168, 176, 177, 202, 202, 206, 217, 242, 242, 270, 270, 270, 277, 277, 283, 291, 291, 295, 295, 298, 312, 314, 314, 324, 328, 328, 350, 364, 364, 369, 373]}, "(ζ, ζ, ζ)": {"ζ = 0": [0, 0, 0, 124, 124, 124, 134, 134, 134, 135, 135, 135, 188, 188, 226, 226, 226, 243, 243, 252, 252, 252, 273, 277, 277, 277, 295, 295, 295, 301, 301, 313, 313, 313, 325, 325, 325, 328, 369, 369, 369, 385], "ζ = 1/4*": [43, 43, 87, 114, 114, 128, 128, 131, 131, 141, 152, 152, 190, 190, 226, 227, 227, 232, 241, 241, 255, 255, 255, 274, 274, 288, 290, 293, 293, 299, 299, 309, 313, 313, 322, 325, 325, 340, 365, 365, 369, 384], "ζ = 1/2": [71, 71, 95, 95, 127, 129, 129, 134, 141, 164, 164, 168, 177, 194, 194, 220, 220, 240, 243, 243, 243, 262, 262, 268, 268, 285, 287, 287, 291, 299, 300, 300, 314, 314, 326, 326, 328, 345, 361, 361, 369, 383]}}, "density_of_states": {"bin_width_cm-1": 20, "percent_of_modes": [0, 0, 1, 2, 3, 4, 10, 5, 4, 6, 4, 5, 8, 8, 14, 8, 7, 2, 8, 1]}, "mean_frequency_cm-1": 239, "mean_frequency_by_element_cm-1": {"Mn": 178, "Ga": 164, "Cr": 225, "S": 262}, "debye_temperature_of_the_mean_frequency_K": 458, "widest_gap_cm-1": 11, "branch_groups": [{"branches": 38, "range_cm-1": [0, 350], "kinetic_energy_percent": {"S": 55, "Cr": 30}}, {"branches": 4, "range_cm-1": [361, 385], "kinetic_energy_percent": {"S": 76, "Cr": 18}}], "zero_point_energy_meV_per_atom": 44.4, "vibrational_free_energy_meV_per_atom": {"50 K": 44, "100 K": 42, "200 K": 30, "298 K": 9, "600 K": -98, "1000 K": -297}, "vibrational_entropy_J_per_K_mol_atoms": {"50 K": 1.4, "100 K": 6.1, "200 K": 16.7, "298 K": 25.1, "600 K": 41.4, "1000 K": 53.9}, "isochoric_heat_capacity_J_per_K_mol_atoms": {"50 K": 3.4, "100 K": 10.9, "200 K": 19.3, "298 K": 22.1, "600 K": 24.2, "1000 K": 24.7}, "isochoric_specific_heat_at_298_K_J_per_g_K": 0.526, "mean_on_site_force_constant_N_per_m": {"Mn": 123, "Ga": 134, "Cr": 178, "S": 142}, "rms_displacement_along_one_axis_at_298_K_Å": {"Mn": 0.089, "Ga": 0.084, "Cr": 0.078, "S": 0.082}, "rms_displacement_along_one_axis_at_0_K_Å": {"Mn": 0.046, "Ga": 0.042, "Cr": 0.042, "S": 0.049}}, "structure": {"cell": {"a": 10.06}, "sites": [["Mn", "4a", 0, 0, 0], ["Ga", "4c", 0.25, 0.25, 0.25], ["Cr", "16e", 0.6277, 0.6277, 0.6277], ["S", "16e", 0.3841, 0.3841, 0.3841], ["S", "16e", 0.8648, 0.8648, 0.8648]], "relaxed_in": "r²SCAN", "starting_structure": "a guess, made by putting other elements into another crystal's structure, and relaxing or resizing it with learned potentials"}, "ground_state": {"method": "r²SCAN", "program": "dft", "energy_above_hull_meV_per_atom": 13, "magnetic_order": "ferrimagnetic"}, "notes_on_the_results": {"notes": ["The zone's boundary is listed only where a wave doubles the cell. The softest mode there has 44% of its kinetic energy on S and 40% on Cr, and moves the atoms mostly across the wavevector.", "The remaining notes are on the crystal's structure and ground state.", "The ground state's Fermi level lies about 1.0 eV above a gap of about 0.4 eV, with 1 electron between them for every 14 atoms."]}, "run_times": {"this_property": ["r²SCAN single point (14 atoms, 6×6×6 k-mesh, spin-polarised): 36 s on 4 vCPUs (AMD EPYC).", "r²SCAN single point, 24 runs (spin-polarised): from 36 s (14 atoms, 6×6×6 k-mesh) to 1.7 min (28 atoms, 108 k-points) on 16 vCPUs (AMD EPYC), summing to 30 min.", "phonopy, phonon spectrum and thermal properties from given force constants (14 atoms): 1 s on 4 vCPUs (AMD EPYC).", "phonopy, phonon density of states from given force constants (14 atoms): 1 s on 4 vCPUs (AMD EPYC).", "phonopy, phonon dispersion from given force constants (14 atoms): 1 s on 4 vCPUs (AMD EPYC).", "Together these used 8.1 vCPU-hours."]}}